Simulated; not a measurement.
{"formula": "ScAsO4·H2O", "space_group": "P-1", "property": "orbital make-up of the electronic states", "method": {"name": "r²SCAN, with Löwdin's projections of the states", "program": "our DFT code", "known_error": "In our tests on 61 crystals, our DFT code and VASP agreed within 0.05 eV on a centre and 1 point on a share nine times in ten, but another choice of orbitals often changes a share by 10 to 60% of itself, and typically moves a centre by 0.1 eV, or by 0.3 for an early metal's d and 0.7 for a metal's p."}, "notes": ["Our DFT code projects the states on free atoms' orbitals, made orthogonal by Löwdin's method, and our own script averages over energy, so counts and shares are approximate.", "A shell's centre is the mean energy of the middle 80% of its filled states, over all its element's atoms, and its marks are the means around their 10% and 90% points. Its count includes its share of the bonds, so a formally empty shell has one too.", "What a shell has below the lowest energy that is counted, as in the 2s bands of N, O and F, is left out, so its count can be short.", "Energies are from the valence-band top, and states are counted down to −12 eV, or −17 for As 4s. A shell may have gaps between its marks, so its centre is a mean and needn't be a level. Weight in a distant band can pull a mark far out, and the centre too.", "The shares of the highest filled and the lowest empty state are means over any states that are degenerate with them. Those within 0.3 eV can differ, since a flatter band nearby can outweigh that state.", "The rest of the states lies in shells that aren't named, such as most elements' outer s, or in no orbital, as between the atoms. Most metals' empty p shells aren't projected on, so their neighbours' counts and shares take in part of that weight.", "The d shell of Sc is wide enough to take in part of the neighbours' states, so its weight in the filled states can be too high.", "The remaining notes are on the crystal's structure and ground state.", "The gap in r²SCAN is typically 20 to 30% too narrow, by our tests."], "values": {"filled_shells": {"Sc 3d": {"electrons_per_atom": 1.1, "centre_eV": -2.73, "lower_mark_eV": -5.7, "upper_mark_eV": -0.8}, "H 1s": {"electrons_per_atom": 0.4, "centre_eV": -6.63, "lower_mark_eV": -7.3, "upper_mark_eV": -3.8}, "As 4s": {"electrons_per_atom": 0.5, "centre_eV": -7.98, "lower_mark_eV": -8.2, "upper_mark_eV": -7.7}, "As 4p": {"electrons_per_atom": 1.1, "centre_eV": -4.37, "lower_mark_eV": -5.0, "upper_mark_eV": -2.7}, "O 2p": {"electrons_per_atom": 5.0, "centre_eV": -2.25, "lower_mark_eV": -5.9, "upper_mark_eV": -0.4}}, "shares_within_0.3_eV_of_the_valence_band_top_percent": {"O 2p": 97, "Sc 3d": 1, "the rest": 1}, "shares_within_0.3_eV_of_the_conduction_band_bottom_percent": {"Sc 3d": 64, "As 4s": 15, "O 2p": 11, "As 4p": 1, "H 1s": 1, "the rest": 8}, "shares_of_the_highest_filled_state_percent": {"O 2p": 98, "the rest": 1}, "shares_of_the_lowest_empty_state_percent": {"Sc 3d": 70, "As 4s": 16, "O 2p": 9, "the rest": 5}}, "structure": {"cell": {"a": 5.614, "b": 5.67, "c": 6.797, "alpha": 98.77, "beta": 94.41, "gamma": 107.71}, "sites": [["Sc", "2i", 0.1389, 0.2271, 0.2112], ["H", "2i", 0.3934, 0.8511, 0.2138], ["H", "2i", 0.4178, 0.8834, 0.8053], ["As", "2i", 0.2381, 0.3786, 0.7442], ["O", "2i", 0.1241, 0.1475, 0.8793], ["O", "2i", 0.1179, 0.2679, 0.5049], ["O", "2i", 0.1546, 0.6305, 0.8354], ["O", "2i", 0.4139, 0.0305, 0.227], ["O", "2i", 0.4444, 0.5445, 0.2234]], "relaxed_in": "r²SCAN", "starting_structure": "a guess, made by putting other elements into another crystal's structure, and relaxing or resizing it with learned potentials"}, "ground_state": {"method": "r²SCAN", "program": "our DFT code", "energy_above_hull_meV_per_atom": 0, "magnetic_order": "none"}, "run_times": {"this_property": ["Our DFT code, r²SCAN single point with density of states (18 atoms, 100 k-points, 1,089-point k-mesh for the density of states): 28 s on 16 vCPUs (AMD EPYC)."]}}